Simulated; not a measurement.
{"material": "P2₁2₁2₁ Tl₂S₅(001) on I4₁/a HfGeO₄(112)", "family": "junctions of semiconductors and insulators", "design": {"substrate": "HfGeO4", "film": "Tl2S5", "fit": 1}, "method": "Our DFT code. r²SCAN+rVV10 with PAW at 480 eV and a dipole correction, on two stoichiometric slabs that meet at one interface, in vacuum. A metal's slab is about 12 Å thick, and another's about 18 to 22 Å, or less in the densest crystals. The learned potential PET-MAD, with D3, thins the strained film, relaxes each slab's far face, and searches the placings of a few stored endings. It moves a magnetic metal, and some other magnets, only as a whole, and those thin as a usual metal does. For up to three pairs of endings, DFT then relaxes up to 6 Å on each side of the interface, with the rest of the film rigid, and the same atoms of each slab alone. The values are those of the pair with the highest work of separation less the cost of its two cuts, which is the potential's less what the bare slabs gain in DFT. Band edges are the unstrained bulk crystals' in HSE06, plus spin–orbit shifts from r²SCAN in VASP where an element is as heavy as Cu (in a magnet, only with Se, Br, Te or I). They are lined up by the atoms' potentials in each slab's middle, and followed to the interface along any field there. Where a metal's carriers enter r²SCAN's own bands, they are read just behind the relaxed atoms. The crystals were relaxed once beforehand in VASP's r²SCAN+rVV10, and PET-MAD ranked their faces.", "check_against_measurements": {"summary": "The valence offsets were compared with published measurements on 103 pairs, whatever face was measured, and the conduction offsets on 40, many of them derived from measured gaps. They were 0.91 and 0.93 eV off (root mean square). Half of the valence offsets were within 0.38 eV, but 19 missed by over 1 eV, and the worst by 3.9 eV. Sorted afterwards, those with a face that is said to be made neutral by a partly filled plane, or with a warning of a field, did no better than predicting no change, and those with a gap of over 6 eV were about 1.2 eV off. The work and the dipole are unchecked. About a fifth of the library was added after this comparison: most of its magnets, ordered alloys and semimetals, every crystal of over 24 atoms, and those with Pr, Nd or a noble gas.", "properties": {"valence offset": {"bar": "missed, with a mean error in a change of 0.92 eV, against a bar of 0.35 and 1.76 for predicting no change", "least_change_taken_as_resolved": "0.95 eV"}, "conduction offset": {"bar": "missed, with a mean error in a change of 0.70 eV, against a bar of 0.35 and 1.42 for predicting no change", "least_change_taken_as_resolved": "0.95 eV"}}}, "known_limit": "Our DFT code often warns that a k-mesh, which is shifted off Γ, lacks the crystal's symmetry. For 107 bulk crystals with that warning, the HSE06 gaps were within 0.1 eV of VASP's. Its effect on the slabs is untested.", "no_result": "The band edges of bulk Tl₂S₅ couldn't be calculated, so no DFT was run on the interface. The electrons did not reach self-consistency.", "run_times": ["r²SCAN+rVV10 potentials and edges of a bulk crystal in our DFT code, 2 runs (12 to 28 atoms): 6 to 10 s each on 16 vCPUs (AMD EPYC).", "HSE06 band edges of a bulk crystal in our DFT code (12 atoms): 11 s on 16 vCPUs (AMD EPYC).", "HSE06 band edges of a bulk crystal in our DFT code (28 atoms): 12 s on 60 vCPUs (AMD EPYC).", "structure search with the learned potential PET-MAD and D3 (126 atoms): 421 s on 16 vCPUs (AMD EPYC)."]}